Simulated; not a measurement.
{"reaction": "TaF5 + HCl → TaClF4 + HF", "what": "Protolysis in the gas: the Cl of HCl takes the place of F on Ta, and that leaves with its H.", "about": "One reaction of two uncharged molecules in the gas. The first is a precursor for atomic layer or chemical vapour deposition, a fragment of one or the product of its earlier exchanges, and the other a co-reactant, etchant, by-product or radical that it may meet. Such reactions run where doses overlap, and are only analogues of those on a surface. The reaction was listed by rule, so the same pair may react faster in another way, and its molecules may never have been made. Each is taken as a monomer, though some, such as BH3 and many of Al's, dimerise. Formulas show which atoms are joined, and no multiple bonds.", "method": {"program": "PySCF 2.15.1, in Gaussian basis sets with density fitting. Elements beyond Kr have scalar-relativistic core potentials, and lighter ones no relativity.", "search": "The learned potential OrbMol-v2 searched each molecule's shapes, conformers and spins. It sought the path from random guesses with the bonds half made, and by drawing the free molecules together, and followed each saddle down on both sides. Isomers of one complex are taken to interconvert freely.", "structures": "The lowest few forms of each molecule and the lowest path's saddles were relaxed in ωB97X-D3(BJ), in def2-TZVP with def2-SVP on C and H. So were that path's intermediates, and the reactants' complex and the deepest one where the potential binds them by over 34 kJ/mol, in one whole spin. That functional also gave the harmonic vibrations (by finite differences), the dipoles, the Mayer bond orders and the Hirshfeld charges, whose free atoms are spherical, spin-restricted Hartree–Fock ones.", "energies": "Single points on those structures in def2-TZVPD, with no counterpoise correction. ωB97M-V is the main method, and each molecule has the spin that is lowest in it. Open shells are unrestricted, and so is a singlet saddle, pair's complex or molecule with a partly filled d shell, where ωB97X-D3(BJ) finds that lower. Those states were tested for stability only in that functional, from which the others start. The d⁰ molecules of Cr, Ru and Os were tested too, unless a doubt says otherwise, but are taken as open shells only where all four functionals prefer that by 8 kJ/mol or more, since exact exchange favours it. Other singlet molecules are restricted and untested. r²SCAN has no exact exchange, and usually puts barriers too low. Spin–orbit coupling is left out, but for the levels of free O, OH and halogen atoms, which are from separate first-order PBE0 runs in our DFT code.", "CCSD(T)": "On restricted Hartree–Fock orbitals with a frozen core, in def2-TZVPP, plus MP2's change on going to def2-QZVPP. It isn't extrapolated to a complete basis. Transition metals' outer s and p shells, and the d shells of Ga to Br and In to I, are correlated in these valence bases with no counterpoise correction, which overbinds their saddles and complexes (by up to 26 kJ/mol, or 39%, in a few tests in MP2).", "thermal_terms": "Ideal gases at 1 bar, of rigid rotors with unscaled harmonic vibrations, each in one conformer. The entropy of modes under about 100 cm⁻¹ is damped by Grimme's formula. All the methods share these terms.", "rates": "Transition-state theory from the free reactants over each saddle, with Eckart's tunnelling. That is in series with their meeting, as hard spheres 5 Å across, and with the products' parting, by detailed balance with such a meeting (or for a single product, with its falling apart at kT/h). They're forward rates, in the limit of high pressure, with any complex in a steady state. An error of 10 kJ/mol changes one eightfold at 300 °C. The shared entropies' error can be tenfold too, and isn't in the spread."}, "known_errors": ["Against measurements on small molecules, ωB97M-V missed three of our five marks. Its reaction enthalpies are off by 7 kJ/mol on average (8%) in 27 cases with no transition metal, which passed, and by 20 (24%) in 14 with one, which missed. Its 16 rates of abstraction are off threefold on average, which passed. Its 12 other rates are off twentyfold, and their changes between like cases by 106%, which missed. The worst are its only two of transition metals: Ti(NMe2)4 with NH3 is ten million times too slow, for no known reason, and Fe(CO)4 with H2, which changes spin, 20,000 times too fast. Its 20 activation energies are off by 7 kJ/mol (42%), which missed. In that order CCSD(T), which lacks that Ti case, is off by 6%, 16%, elevenfold, eightfold and 21%. Four more cases have no calculated rate. Nearly all the rates are of silanes and germanes, and none is of Mo, W, Ru, Rh or Ir, nor of an exchange between centres, a silylation, an addition to an oxo or a transfer of O.", "In 47 random cases with a rate, most of them small, a separate search from other random starts gave one over ten times higher in 1 (2%), by 300,000 times, and over ten times lower in 2.", "DFT refines only the potential's lowest saddle for a stage, unless that fails. "], "molecules": {"TaF5": {"spin": "singlet", "reacting_bonds": ["Ta–F 1.85 Å, order 1.07"], "charges_e": ["Ta +1.04"], "dipole_D": 0.01, "symmetry_number": 6}, "HCl": {"spin": "singlet", "reacting_bonds": ["H–Cl 1.28 Å, order 0.99"], "dipole_D": 1.26, "symmetry_number": 1}, "TaClF4": {"spin": "singlet", "reacting_bonds": ["Ta–Cl 2.27 Å, order 1.19"], "charges_e": ["Ta +0.93"], "dipole_D": 0.63, "symmetry_number": 2}, "HF": {"spin": "singlet", "reacting_bonds": ["H–F 0.93 Å, order 0.97"], "dipole_D": 1.9, "symmetry_number": 1}}, "reaction_enthalpy_at_298_K_kJ_mol": {"ωB97M-V": 33.7, "PW6B95-D3(BJ)": 28.5, "PBE0-D3(BJ)": 26.6, "r²SCAN-D4": 33.4, "CCSD(T)": 31.4, "range": "7.1 kJ/mol, 23% of their mean size", "signs": "agree"}, "of_which_zero_point_kJ_mol": 4.3, "reaction_entropy_at_298_K_J_mol_K": 5.7, "ωB97M-V_reaction_free_energy_at_1_bar_kJ_mol": {"100 °C": 31.6, "200 °C": 31.1, "300 °C": 30.6, "400 °C": 30.0}, "paths": [{"whole_spin": "singlet", "tries": 192, "path": "The lowest found. A lower one may exist.", "stages": [{"saddle_between": "the reactants' complex and the products' complex, by descents in DFT", "imaginary_mode_cm-1": "624i", "enthalpy_over_the_free_reactants_at_298_K_kJ_mol": {"ωB97M-V": 16.0, "PW6B95-D3(BJ)": 19.3, "PBE0-D3(BJ)": 12.7, "r²SCAN-D4": 5.4, "CCSD(T)": 18.4, "range": "13.9 kJ/mol, 97% of their mean size", "signs": "agree"}, "of_which_zero_point_kJ_mol": 1.0, "entropy_at_298_K_J_mol_K": -140.4, "parting": ["Ta–F 2.08 Å, order 0.55", "H–Cl 1.52 Å, order 0.54"], "forming": ["Ta–Cl 2.57 Å, order 0.57", "H–F 1.20 Å, order 0.39"], "charge_on_the_first_reactants_atoms_e": -0.06, "structure_Å": "Ta 0.00 0.00 0.00; F 1.81 0.30 -0.15; F -0.59 1.20 -1.59; F 0.01 -1.37 -1.27; F -0.28 1.54 1.03; F -0.13 -1.14 1.44; Cl -2.54 0.02 -0.35; H -1.71 0.86 -1.31"}], "lowest_complexes_found": [{"what": "the reactants' complex", "enthalpy_over_the_free_reactants_at_298_K_kJ_mol": {"ωB97M-V": -27.0, "PW6B95-D3(BJ)": -24.3, "PBE0-D3(BJ)": -22.3, "r²SCAN-D4": -26.5, "range": "4.7 kJ/mol, 19% of their mean size", "signs": "agree"}, "entropy_at_298_K_J_mol_K": -116.4, "parting": ["Ta–F 1.89 Å, order 0.99", "H–Cl 1.29 Å, order 0.94"], "forming": ["Ta–Cl 2.79 Å, order 0.30", "H–F 2.49 Å, order 0.00"], "charge_on_the_first_reactants_atoms_e": -0.24}]}], "rates": {"°C": [100, 200, 300, 400], "log10_rate_constant_cm3_per_molecule_and_s": {"ωB97M-V": [-16.0, -15.3, -14.9, -14.5], "PW6B95-D3(BJ)": [-16.5, -15.7, -15.2, -14.8], "PBE0-D3(BJ)": [-15.5, -15.0, -14.6, -14.3], "r²SCAN-D4": [-14.6, -14.2, -13.9, -13.7], "CCSD(T)": [-16.3, -15.6, -15.1, -14.7], "range": [1.9, 1.5, 1.3, 1.1]}, "ωB97M-V_log10_chance_per_collision": [-6.6, -6.0, -5.6, -5.3], "ωB97M-V_limited_at_300_°C_by": "a saddle", "ωB97M-V_tunnelling_factor_at_the_highest_saddle": [1.0, 1.0, 1.0, 1.0]}, "run_times": ["search over shapes, conformers and spins, with the learned potential OrbMol-v2, 4 runs (2 to 6 atoms): 10 to 25 s each on 4 vCPUs (AMD EPYC).", "ωB97X-D3(BJ) relaxations and vibrations, and single points in four functionals, in PySCF, 2 runs (6 atoms): 149 to 489 s each on 8 vCPUs (AMD EPYC).", "ωB97X-D3(BJ) relaxations and vibrations, and single points in four functionals, in PySCF, 2 runs (2 atoms): 8 to 10 s each on 4 vCPUs (AMD EPYC).", "search for a reaction's path, with the learned potential OrbMol-v2, 2 runs (8 atoms): 173 to 350 s each on 16 vCPUs (AMD EPYC).", "ωB97X-D3(BJ) saddle search and vibrations, and single points in four functionals, in PySCF (8 atoms): 1,443 s on 8 vCPUs (AMD EPYC).", "ωB97X-D3(BJ) relaxation of a complex, its vibrations, and single points in four functionals, in PySCF (8 atoms): 468 s on 8 vCPUs (AMD EPYC).", "CCSD(T) in a triple-zeta basis, and MP2 in that and a quadruple-zeta one, in PySCF (8 atoms): 873 s on 16 vCPUs (AMD EPYC).", "CCSD(T) in a triple-zeta basis, and MP2 in that and a quadruple-zeta one, in PySCF, 2 runs (6 atoms): 630 to 641 s each on 8 vCPUs (AMD EPYC).", "CCSD(T) in a triple-zeta basis, and MP2 in that and a quadruple-zeta one, in PySCF, 2 runs (2 atoms): 4 s each on 4 vCPUs (AMD EPYC)."]}